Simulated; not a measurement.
{"step": "HfH(cyclo[CCHCHCHCH])(NH)Cl* → Hf(cyclo[CCHCHCHCH])(NH)Cl* + H*", "face": "HfN(100)", "method": "r²SCAN+rVV10 single points in two plane-wave PAW programs, our DFT code and VASP 6.6.1 (at 600 eV, mostly on its GW or hard potentials, with real-space projectors and from a rough start in RPBE), on a saddle and the minima on its two sides, as rev-vdW-DF2 made them from a learned potential's path. They share the slab of 80 atoms, the k-mesh and the smearing. Both values are without spin, so that they can be compared. rev-vdW-DF2 found no moment at the saddle, though r²SCAN may have a lower, magnetic state. The minima needn't be the lowest states of the reactants and products, and a star marks what is adsorbed. This tests the programs, and says nothing of the functional's own error.", "bonded": {"before": "Hf to 4 Hf and 1 N; C to 1 Hf; Cl to 1 Hf; H to 1 Hf; N to 1 Hf", "top": "Hf to 4 Hf and 1 N; C to 1 Hf; Cl to 1 Hf; H to 1 Hf; N to 1 Hf", "after": "Hf to 4 Hf and 1 N; C to 1 Hf; Cl to 1 Hf; H to 2 Hf; N to 1 Hf"}, "top_above_the_minimum_before_it_eV": {"our DFT code": 0.63, "VASP": 0.636, "difference": "0.006 eV, 0.9% of their mean size"}, "top_above_the_minimum_after_it_eV": {"our DFT code": 0.042, "VASP": 0.042, "difference": "0.000 eV, of values near zero"}, "run_times": ["r²SCAN+rVV10 single point on a slab in our DFT code, with a search for lower electronic states, 3 runs (94 atoms): 191 to 258 s each on 16 vCPUs (AMD EPYC, Intel Xeon)."]}